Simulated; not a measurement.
{"property": "energy of slip along a plane", "host": "Sc", "host_structure": "hcp", "slip": "slip by 1/3[2 -1 -1 0] on (0 0 0 1)", "series": ["The slip by 1/3[2 -1 -1 0] on (0 0 0 1) in hcp crystals", "Slip in hcp Sc"], "definition": "It's the generalised stacking-fault energy: the excess over the perfect crystal, for each unit of area, as the crystal above a plane slips on that below. Its highest value is the unstable fault energy, and isn't a dislocation's Peierls barrier. On the straight path the atoms and the cell relax only along the normal. Its second half mirrors its first. On the free path they also relax sideways, at right angles to the vector. No atom relaxes along the vector, and the plane keeps its smallest cell, so a lower route may exist.", "method": "r²SCAN, with plane waves and PAW, in a leaning periodic cell of 8 atoms with no vacuum, and one slip plane in its 21 Å. The learned potential PET-MAD mapped 143 shifts, up to 1.2 Å to either side of the straight path. Its lowest route gave the free path's starts. The plane waves faded out smoothly about a cutoff of 330 eV, with Gaussian smearing of 0.2 eV, and energies are taken to zero width. It was relaxed on 14×14×2 (generalised) k-points, and its energy is on 26×26×4 (generalised). r²SCAN gives the perfect crystal a moment of up to 0.64 μB an atom, though it isn't a magnet, so every run was without spin. PBEsol, RPBE and LDA repeated the highest points as single points on r²SCAN's structures, at 300, 300 and 300 eV. The structures were scaled by 0.983 for PBEsol, 1.009 for RPBE and 0.967 for LDA, which brings the pure host to that functional's own volume. There is no spin–orbit coupling, and no vibration or temperature. Neighbours are listed out to 3.95 Å, or to 1.22 times the nearest one's distance if that is more.", "known_errors": "The energy of slip hasn't been checked against measurements. Cells half as long again moved six curves' tops by 0.3% on average. A search on a wider grid, with about four times the points, found no lower unbroken path for any of 20 curves drawn at random.", "geometry_r2SCAN": {"vector_in_the_printed_cells_ang": [-1.664, 2.883, 0.0], "its_length_ang": 3.329, "gap_between_the_atomic_planes_ang": 2.601}, "straight_path": {"highest_energy_mJ_per_m2": {"r2SCAN": 410, "PBEsol": 437, "RPBE": 404, "LDA": 438}, "agreement": "The methods agree on the sign. They span 34, or 8% of their mean size.", "its_share_of_the_vector": 0.5, "steepest_slope_r2SCAN_GPa": 4.48, "curve_r2SCAN": {"share_of_the_vector": [0.083, 0.167, 0.25, 0.333, 0.417, 0.5], "energy_mJ_per_m2": [40.1, 142, 263, 356, 399, 410], "restoring_stress_GPa": [2.87, 4.37, 4.05, 2.38, 0.92, 0.0], "expansion_along_the_normal_ang": [0.01, 0.06, 0.12, 0.19, 0.23, 0.24], "shortest_distance_across_the_plane_ang": ["Sc–Sc 3.12", "Sc–Sc 3.05", "Sc–Sc 3.03", "Sc–Sc 3.04", "Sc–Sc 3.04", "Sc–Sc 3.04"]}, "at_the_highest_point_r2SCAN": {"on_the_coarser_mesh_mJ_per_m2": 410, "nearest_inequivalent_atoms": [{"element": "Sc", "height_ang": -4.04, "neighbours_ang": "3 Sc at 3.220, 3 Sc at 3.230, 6 Sc at 3.329"}, {"element": "Sc", "height_ang": -1.44, "neighbours_ang": "1 Sc at 3.037, 3 Sc at 3.230, 6 Sc at 3.329, 2 Sc at 3.842"}], "cell_ang": [[3.329, 0.0, 0.0], [1.664, 2.883, 0.0], [-0.832, 1.441, 21.047]], "atoms_ang": ["Sc 1.664 0.961 1.289", "Sc 3.329 1.922 3.892", "Sc 1.664 0.961 6.476", "Sc 3.329 1.922 9.071", "Sc 0.832 2.402 11.952", "Sc 2.496 3.363 14.548", "Sc 0.832 2.402 17.132", "Sc 2.496 3.363 19.735"]}}, "free_path": {"highest_energy_mJ_per_m2": {"r2SCAN": 250, "PBEsol": 240, "RPBE": 229, "LDA": 232}, "agreement": "The methods agree on the sign. They span 21, or 9% of their mean size.", "its_share_of_the_vector": 0.31, "curve_r2SCAN": {"share_of_the_vector": [0.083, 0.167, 0.25, 0.31, 0.333, 0.417, 0.5, 0.583, 0.667, 0.75, 0.833, 0.917], "energy_mJ_per_m2": [40.1, 138, 227, 250, 248, 213, 194, 213, 248, 227, 138, 40.1], "restoring_stress_GPa": [2.85, 4.0, 2.33, 0.03, -0.75, -1.39, 0.0, 1.39, 0.75, -2.33, -4.0, -2.85], "expansion_along_the_normal_ang": [0.01, 0.05, 0.11, 0.13, 0.12, 0.12, 0.11, 0.12, 0.12, 0.11, 0.05, 0.01], "move_to_the_side_ang": [-0.02, -0.11, -0.35, -0.6, -0.7, -0.93, -0.95, -0.93, -0.7, -0.35, -0.11, -0.02], "shortest_distance_across_the_plane_ang": ["Sc–Sc 3.12", "Sc–Sc 3.08", "Sc–Sc 3.13", "Sc–Sc 3.21", "Sc–Sc 3.19", "Sc–Sc 3.19", "Sc–Sc 3.29", "Sc–Sc 3.19", "Sc–Sc 3.19", "Sc–Sc 3.13", "Sc–Sc 3.08", "Sc–Sc 3.12"]}, "at_the_highest_point_r2SCAN": {"on_the_coarser_mesh_mJ_per_m2": 250, "nearest_inequivalent_atoms": [{"element": "Sc", "height_ang": -3.97, "neighbours_ang": "3 Sc at 3.226, 3 Sc at 3.237, 6 Sc at 3.329"}, {"element": "Sc", "height_ang": -1.37, "neighbours_ang": "1 Sc at 3.209, 1 Sc at 3.214, 3 Sc at 3.237, 6 Sc at 3.329, 1 Sc at 3.813"}], "cell_ang": [[3.329, 0.0, 0.0], [1.664, 2.883, 0.0], [0.003, 1.193, 20.938]], "atoms_ang": ["Sc 1.652 0.954 1.230", "Sc 3.317 1.915 3.834", "Sc 1.654 0.955 6.426", "Sc 3.321 1.918 9.030", "Sc 1.653 2.146 11.767", "Sc 3.320 3.108 14.371", "Sc 1.657 2.148 16.963", "Sc 3.322 3.109 19.568"]}}, "perfect_crystal_r2SCAN": {"space_group": "P6_3/mmc (194)", "unstrained_cell_to_which_the_indices_refer": {"a_ang": 3.329, "b_ang": 3.329, "c_ang": 5.202, "alpha": 90.0, "beta": 90.0, "gamma": 120.0}, "bulk_modulus_at_fixed_shape_and_sites_GPa": 55, "atoms": [{"element": "Sc", "neighbours_ang": "6 Sc at 3.234, 6 Sc at 3.329"}]}, "run_times": ["r²SCAN relaxation of the perfect crystal, in the DFT code (2 atoms): 36 s on 8 vCPUs (AMD EPYC).", "a search of paths of slip on the learned potential PET-MAD (4 atoms): 31 s on 16 vCPUs (Intel Xeon).", "r²SCAN single points of the perfect crystal, in the DFT code (8 atoms): 35 s on 8 vCPUs (AMD EPYC).", "r²SCAN relaxations and single points along a slip, in the DFT code, 4 runs (8 atoms): 77 to 971 s each on 16 vCPUs (AMD EPYC, AMD EPYC 9R45, Intel Xeon, Intel Xeon 6975P-C).", "PBEsol search for the perfect crystal's volume, in the DFT code (2 atoms): 21 s on 8 vCPUs (Intel Xeon).", "PBEsol single points on r²SCAN's structures, in the DFT code (8 atoms): 35 s on 16 vCPUs (AMD EPYC).", "RPBE search for the perfect crystal's volume, in the DFT code (2 atoms): 21 s on 8 vCPUs (Intel Xeon).", "RPBE single points on r²SCAN's structures, in the DFT code (8 atoms): 72 s on 16 vCPUs (AMD EPYC 9755).", "LDA search for the perfect crystal's volume, in the DFT code (2 atoms): 22 s on 8 vCPUs (Intel Xeon).", "LDA single points on r²SCAN's structures, in the DFT code (8 atoms): 33 s on 16 vCPUs (AMD EPYC)."]}